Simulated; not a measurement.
{"property": "cleavage with guests", "host": "CoSi2", "host_structure": "fluorite-type", "plane": "(1 1 1)", "guest": "Ga on Si sites", "coverage": "2.05 per nm², which is 1 in 4 of the plane's own cells", "series": ["The cleavage of fluorite-type CoSi2 on (1 1 1), with guests on Si sites, 1 in 4 cells", "The cleavage of fluorite-type CoSi2 on (1 1 1), with Ga on Si sites"], "definition": "The guests lie in an ordered sheet at the cut. The work of separation is the energy to part the crystal at a cut, per unit area, and so is the sum of the two new faces' energies. The rigid one moves the two sides apart with no atom relaxed, and the traction is its slope with the opening. The relaxed work's change for each guest is the guest's energy on the new face less that in the crystal, which is the segregation energy in Rice and Wang's theory of embrittlement. A negative one weakens the crystal. The number of guests is fixed, as in a fast fracture, and every cell is neutral. The relaxed work takes them from their lowest form in the crystal to their lowest on a face, and the rigid one parts the crystal as it has relaxed around them. The rigid values are those of one cut. The cut one layer further along, or one that leaves the guests on the other half, can be weaker. Other defects of the same atoms in the crystal, such as an interstitial guest beside a vacancy, weren't searched, and may be lower. The z axis is the plane's normal, so a slab's upper face is (1 1 1).", "method": "r²SCAN in VASP 6.6.1 (a patched build), on 48 sites that are 12.3 Å thick, in a cell of 7.51 × 7.51 Å at 60°, with about 12.5 Å of vacuum once they're apart. The learned potential PET-MAD ranked the plane's cuts, of which r²SCAN's lowest was taken, and searched the clean faces for a reconstruction in this cell. It then relaxed the guest from the faces' outermost Si sites, and from each sort of Si site in the crystal, in 22 relaxations. r²SCAN relaxed the lowest forms, and every value and structure here is DFT's. In the crystal the plane's lattice and the cell's lean were held, and its height relaxed on the coarser mesh, so the traction at no opening isn't quite zero. The guest was given no moment of its own in its relaxations. In the guest's relaxations, the host's own atoms were given moments only on a face whose clean form has some. Proposed forms in which a layer peels off were left out, since in a metastable crystal they begin another phase. So were clean faces on which the search's heat or hard shakes had put an atom on another element's site, or sunk one metal below another, which takes diffusion. The slab's middle, with 16 of its atoms, was held as in the crystal. The rest was relaxed on 12 k-points, and the energy is on 36 k-points, with Methfessel–Paxton smearing of 0.2 eV and, where its faces differ, a dipole correction. A relaxation had that only if the slab has a gap and its two vacuum levels differ by over 1 eV. The closed cell has the same points in the plane, and its cut was opened by lengthening its third vector, with fewer points along that as it opens, which can move the curve's tail by up to 3% of the work. All values are from plane waves to 600 eV and the PAW datasets Co_sv_GW, Si and Ga_h. Stresses were corrected for the basis's Pulay stress. Moments, parallel on each face, were tried on any d elements among the atoms that lose bonds. A magnetic state is given if it's over 4 meV lower, so where moments are just setting in, a traction can be too high by a few per cent of the peak. PBEsol, RPBE and r²SCAN+rVV10 repeated the key energies, and the traction at r²SCAN's peak, as single points on its structures, strained to their own lattices, but for r²SCAN+rVV10, which is on r²SCAN's. The other functionals had the starting moments of r²SCAN's magnetic states, and tried no others. Bader's charges are from critic2. Neighbours are listed out to 2.81 Å, or to 1.22 times the nearest one's distance if that is more, and gaps are those on the k-mesh. There is no spin–orbit coupling, zero-point motion or temperature.", "known_errors": "Values of this sort haven't been checked against measurements. In a few tests, a finer k-mesh, a thicker slab or single points in a second code, our DFT code, moved a guest's change in the relaxed work by about 0.01 eV, or under 1% of its cell's work. A harder search of 9 random cases moved none by over 0.01 eV. Those forms are included, but a face, or a guest on a site, may have a lower one too. The changes in the rigid work and the traction depend far more on the guest's form, and on how it lies to the cut: with N in AlN, two equally low forms give the first as 0.0 and −1.0 eV. ", "change_in_the_relaxed_work_eV_per_guest": {"r2SCAN": -0.38, "PBEsol": -0.39, "RPBE": -0.42, "r2SCAN+rVV10": -0.37}, "agreement_on_that_change": "The methods agree on the sign. They span 0.05 eV, or 13% of their mean size.", "change_in_the_relaxed_work_percent": {"r2SCAN": -3.7, "PBEsol": -3.7, "RPBE": -5.1, "r2SCAN+rVV10": -3.1}, "change_in_the_rigid_work_eV_per_guest": {"r2SCAN": -0.41, "PBEsol": -0.42, "RPBE": -0.44, "r2SCAN+rVV10": -0.4}, "change_in_the_peak_traction_percent": {"r2SCAN": -6.3, "PBEsol": -6.0, "RPBE": -7.0, "r2SCAN+rVV10": -6.5}, "agreement_on_the_traction's_change": "The methods agree on the sign. They span 1 percentage points, or 16% of their mean size.", "relaxed_work_of_separation_J_per_m2": {"with_guests": {"r2SCAN": 3.23, "PBEsol": 3.29, "RPBE": 2.49, "r2SCAN+rVV10": 3.72}, "clean": {"r2SCAN": 3.36, "PBEsol": 3.42, "RPBE": 2.63, "r2SCAN+rVV10": 3.84}}, "peak_traction_GPa": {"with_guests": {"r2SCAN": 28.8, "PBEsol": 27.4, "RPBE": 23.4, "r2SCAN+rVV10": 29.8}, "clean": {"r2SCAN": 30.7, "PBEsol": 29.2, "RPBE": 25.2, "r2SCAN+rVV10": 31.8}}, "cut": {"bonds_broken_in_the_cell": "8 Co–Si of 2.30 Å, 12 Si–Si of 2.66 Å", "outermost_atoms": "4 Si on both faces", "gap_between_its_atomic_planes_ang": 1.53}, "perfect_crystal_r2SCAN": {"space_group": "Fm-3m (225)", "conventional_cell_to_which_the_indices_refer": {"a_ang": 5.313}, "atoms": [{"element": "Si", "neighbours_ang": "4 Co at 2.300, 6 Si at 2.656", "bader_charge_e": 0.61}, {"element": "Co", "neighbours_ang": "8 Si at 2.300", "bader_charge_e": -1.22}]}, "guest_in_the_crystal_r2SCAN": {"distance_from_the_cut's_middle_ang": 0.77, "neighbours_ang": "4 Co at 2.358, 6 Si at 2.673", "bader_charge_e": 0.49, "expansion_along_the_normal_ang": 0.01, "starts_on_the_coarser_mesh": [{"start": "one of the search's", "ended": "as the one given"}], "structure": {"cell_ang": [[7.513, 0.0, 0.0], [3.757, 6.507, 0.0], [-3.757, -2.169, 12.282]], "atoms_ang": ["Si 0.000 0.000 0.779", "Co 1.876 1.083 1.541", "Si -1.874 -1.082 2.305", "Si 1.877 1.084 3.846", "Co 3.757 2.169 4.601", "Si 0.000 0.000 5.365", "Si 3.757 2.169 6.907", "Co 5.636 3.254 7.670", "Si 1.879 1.085 8.427", "Si 5.646 3.260 9.974", "Co 7.513 4.338 10.756", "Si 1.888 3.248 0.782", "Co 3.757 4.341 1.541", "Si 0.000 2.164 2.305", "Si 3.757 4.339 3.846", "Co 5.634 5.423 4.610", "Si 1.880 3.252 5.367", "Si 5.635 5.422 6.912", "Co 7.513 6.505 7.670", "Si 3.757 4.337 8.427", "Si 7.513 6.494 9.974", "Co 9.435 7.566 10.724", "Si 5.639 5.420 11.515", "Si 3.757 0.011 0.782", "Co 5.638 1.083 1.541", "Si 1.874 -1.082 2.305", "Si 5.636 1.084 3.846", "Co 7.513 2.168 4.610", "Si 3.757 0.002 5.367", "Si 7.513 2.169 6.912", "Co 9.390 3.254 7.670", "Si 5.634 1.085 8.427", "Si 9.381 3.260 9.974", "Co 11.270 4.388 10.724", "Si 7.513 2.174 11.515", "Si 5.626 3.248 0.782", "Co 7.513 4.338 1.599", "Si 3.757 2.169 2.297", "Si 7.513 4.338 3.867", "Co 9.393 5.423 4.610", "Si 5.633 3.252 5.367", "Si 9.392 5.422 6.912", "Co 11.270 6.507 7.663", "Si 7.513 4.338 8.442", "Si 11.270 6.507 9.955", "Co 13.105 7.566 10.724", "Si 9.387 5.420 11.515", "Ga 3.757 2.169 11.516"]}}, "guest_on_a_face_r2SCAN": {"face": "upper", "height_over_the_host's_outermost_atom_ang": 0.21, "neighbours_ang": "3 Co at 2.367, 3 Si at 2.689", "bader_charge_e": 0.35, "work_function_eV": {"upper_face": 5.0, "lower_face": 5.18}, "starts_on_the_coarser_mesh": [{"start": "one of the search's", "ended": "as the one given"}], "structure": {"cell_ang": [[7.513, 0.0, 0.0], [3.757, 6.507, 0.0], [0.0, 0.0, 23.2]], "atoms_ang": ["Si 0.000 -0.001 6.385", "Co 1.879 1.084 7.032", "Si -1.877 -1.084 7.784", "Si 1.878 1.083 9.324", "Co 3.757 2.168 10.084", "Si 0.000 -0.001 10.851", "Si 3.757 2.168 12.385", "Co 5.635 3.253 13.151", "Si 1.883 1.086 13.902", "Si 5.636 3.253 15.459", "Co 7.514 4.337 16.179", "Si 1.878 3.253 6.388", "Co 3.757 4.337 7.032", "Si 0.000 2.166 7.784", "Si 3.757 4.338 9.324", "Co 5.635 5.422 10.084", "Si 1.879 3.253 10.851", "Si 5.635 5.422 12.385", "Co 7.514 6.506 13.151", "Si 3.757 4.332 13.902", "Si 7.514 6.505 15.459", "Co 9.424 7.572 16.189", "Si 5.653 5.411 16.836", "Si 3.757 -0.001 6.388", "Co 5.635 1.084 7.032", "Si 1.877 -1.084 7.784", "Si 5.636 1.083 9.324", "Co 7.514 2.168 10.084", "Si 3.757 -0.001 10.851", "Si 7.514 2.168 12.385", "Co 9.392 3.253 13.151", "Si 5.631 1.086 13.902", "Si 9.391 3.253 15.459", "Co 11.270 4.375 16.189", "Si 7.514 2.189 16.836", "Si 5.635 3.253 6.388", "Co 7.514 4.337 7.039", "Si 3.757 2.168 7.784", "Si 7.514 4.337 9.330", "Co 9.392 5.422 10.084", "Si 5.635 3.253 10.851", "Si 9.392 5.422 12.385", "Co 11.270 6.506 13.151", "Si 7.514 4.337 13.896", "Si 11.270 6.506 15.444", "Co 13.116 7.572 16.189", "Si 9.374 5.411 16.836", "Ga 3.757 2.168 17.046"]}}, "clean_slab_r2SCAN": {"work_function_eV": 5.18, "largest_move_from_the_crystal's_sites_ang": 0.13}, "rigid_opening_with_guests_r2SCAN": {"columns": ["opening_ang", "energy_J_per_m2", "traction_GPa"], "rows": ["0 | 0.0 | 0.25", "0.25 | 0.385 | 25.5", "0.45 | 0.943 | 28.8", "0.65 | 1.49 | 26.0", "0.9 | 2.07 | 20.6", "1.4 | 2.796 | 8.81", "2.2 | 3.154 | 2.5", "apart | 3.348 | –"]}, "rigid_opening_clean_r2SCAN": {"columns": ["opening_ang", "energy_J_per_m2", "traction_GPa"], "rows": ["0 | 0.0 | 0.26", "0.25 | 0.413 | 27.4", "0.45 | 1.008 | 30.7", "0.65 | 1.592 | 27.8", "0.9 | 2.206 | 21.7", "1.4 | 2.965 | 8.74", "2.2 | 3.303 | 2.13", "apart | 3.483 | –"]}, "run_times": ["r²SCAN relaxation of the crystal, in VASP (3 atoms): 308 s on 16 vCPUs (AMD EPYC).", "a search of cuts and their faces on the learned potential PET-MAD (12 atoms): 137 s on 16 vCPUs (AMD EPYC).", "r²SCAN relaxation of a slab, in VASP (12 atoms): 351 s on 16 vCPUs (AMD EPYC).", "r²SCAN trial of moments, in VASP (12 atoms): 298 s on 16 vCPUs (AMD EPYC).", "r²SCAN relaxation of a slab, from a shake, in VASP (12 atoms): 1,042 s on 16 vCPUs (AMD EPYC).", "a search of faces in a wider cell on the learned potential PET-MAD (48 atoms): 254 s on 16 vCPUs (Intel Xeon).", "r²SCAN relaxation of a slab, in VASP, 2 runs (48 atoms): 538 to 1,401 s each on 32 vCPUs (AMD EPYC, Intel Xeon).", "r²SCAN trial of moments, in VASP (48 atoms): 1,519 s on 32 vCPUs (AMD EPYC).", "r²SCAN relaxation of a slab, from a shake, in VASP (48 atoms): 2,928 s on 32 vCPUs (AMD EPYC).", "a search of a guest's sites on the learned potential PET-MAD (48 atoms): 162 s on 16 vCPUs (AMD EPYC).", "r²SCAN single point of the closed cell, in VASP, 3 runs (48 atoms): 535 to 1,282 s each on 32 vCPUs (AMD EPYC, Intel Xeon).", "r²SCAN single point of a slab, in VASP, 4 runs (48 atoms): 1,134 to 5,781 s each on 32 vCPUs (AMD EPYC, Intel Xeon).", "r²SCAN single point of a partly opened cut, in VASP, 12 runs (48 atoms): 600 to 1,495 s each on 32 vCPUs (AMD EPYC, Intel Xeon).", "PBEsol relaxation of the crystal, in VASP (3 atoms): 21 s on 16 vCPUs (AMD EPYC).", "PBEsol single point of the closed cell, in VASP, 2 runs (48 atoms): 426 to 561 s each on 32 vCPUs (AMD EPYC).", "PBEsol single point of a slab, in VASP, 4 runs (48 atoms): 687 to 982 s each on 32 vCPUs (AMD EPYC, Intel Xeon).", "PBEsol single point of a partly opened cut, in VASP, 2 runs (48 atoms): 433 to 683 s each on 32 vCPUs (AMD EPYC).", "RPBE relaxation of the crystal, in VASP (3 atoms): 29 s on 16 vCPUs (AMD EPYC).", "RPBE single point of the closed cell, in VASP, 2 runs (48 atoms): 511 to 679 s each on 32 vCPUs (AMD EPYC).", "RPBE single point of a slab, in VASP, 4 runs (48 atoms): 578 to 1,011 s each on 32 vCPUs (AMD EPYC, Intel Xeon).", "RPBE single point of a partly opened cut, in VASP, 2 runs (48 atoms): 501 to 1,463 s each on 32 vCPUs (AMD EPYC, Intel Xeon).", "r²SCAN+rVV10 single point of the closed cell, in VASP, 2 runs (48 atoms): 1,139 to 1,348 s each on 32 vCPUs (AMD EPYC, Intel Xeon).", "r²SCAN+rVV10 single point of a slab, in VASP, 4 runs (48 atoms): 1,374 to 2,293 s each on 32 vCPUs (AMD EPYC, Intel Xeon).", "r²SCAN+rVV10 single point of a partly opened cut, in VASP, 2 runs (48 atoms): 1,111 to 1,644 s each on 32 vCPUs (AMD EPYC, Intel Xeon).", "r²SCAN relaxation of the crystal with its guest, in VASP (48 atoms): 1,981 s on 32 vCPUs (AMD EPYC)."]}